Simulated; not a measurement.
{"material": "P-31c Ti₆O(10-10) on R-3c RhF₃(01-12)", "family": "metals on semiconductors and insulators", "design": {"substrate": "RhF3", "film": "Ti6O", "fit": 1}, "method": "One abrupt interface between two stoichiometric slabs in vacuum, at 0 K, with the film strained to the substrate. Indices are on the axes of each space group's standard setting. Each crystal was relaxed beforehand in r²SCAN+rVV10 in VASP. The learned potential PET-MAD ranked its faces and endings, and with D3 chose the arrangement, and but for magnetic metals and some other magnets set the film's thinning and inner displacements and each slab's far face, which DFT holds as they are. r²SCAN+rVV10 in our DFT code (PAW, 480 eV, dipole correction) relaxed up to 6 Å on each side of the interface, and the same atoms of each slab alone, for up to three pairs of endings. The values are those of the pair with the highest work of separation less the cost of its two cuts, which is the potential's less what the bare slabs gain in DFT. Band edges are those of the unstrained bulk crystals in HSE06, plus any spin–orbit shift from r²SCAN in VASP, lined up by the atoms' potentials in each slab's middle, and followed to the interface along any field there.", "check_against_measurements": {"summary": "The barriers were compared with published measurements on 249 pairs, whatever face was measured and with a pair's two barriers related by its measured gap, and were 0.45 eV off for electrons and 0.53 for holes (root mean square), with the largest misses on wide gaps. Their differences between two substrates under one metal beat predicting none, though for electrons only narrowly without the gaps of over 5 eV, but those between two metals on one substrate didn't: they were 0.44 eV off against 0.38, though 70% of those measured at 0.2 eV or more had the right sign. The works were compared with those of 62 pairs, mostly from liquid drops on ceramics or glass and then raised by 28% (the median by which the solid metals' calculated surface energies exceed their liquids' measured surface tensions), and were 0.76 J/m² too high on average, most of all on nitrides, SiC and diamond, and their differences were worse than predicting none (1.04 against 0.54 J/m²). The dipole is unchecked. Where two metals' barriers were calculated to differ by 0.65 eV or more, the measured difference was typically a third of that, so a ranking of metals is the calculation's, and may not hold in real contacts. The 25 electron barriers that were calculated at 0.6 eV or less, with 1.5 eV or more for holes, were 0.5 eV too low on average. About a fifth of the library was added after this comparison: most of its magnets, ordered alloys and semimetals, every crystal of over 24 atoms, and those with Pr, Nd or a noble gas. Eleven electron barriers with those metals, seven of them Cr's, were then 0.77 eV off, or 0.43 without Cr on BN, which was 2.2 eV too low. Three more were stopped unfinished.", "properties": {"electron barrier": {"bar": "missed, with an error in a change of substrate of 0.63 eV, against a bar of 0.40 and 1.31 for predicting no change", "least_change_taken_as_resolved": "0.65 eV"}, "hole barrier": {"bar": "missed, with an error in a change of substrate of 0.80 eV, against a bar of 0.40 and 1.71 for predicting no change", "least_change_taken_as_resolved": "0.8 eV"}}, "failed": {"a barrier's change between two metals on one substrate": "an error of 0.44 eV, against a bar of 0.40 and 0.38 for predicting no change", "work of separation": "an error in a change of 1.04 J/m², against a bar of 0.45 and 0.54 for predicting no change"}}, "known_limit": "Against measurements of liquid metals on crystals with a gap, this method's works of separation did worse than predicting no change. They are those of ideal, clean faces, and can be many times the measured ones, above all on diamond, SiC and nitrides. Our DFT code often warns that a k-mesh, which is shifted off Γ, lacks the crystal's symmetry. For 107 bulk crystals with that warning, the HSE06 gaps were within 0.1 eV of VASP's. Its effect on the slabs is untested.", "warnings": ["Nothing tests how far the two crystals would react in time, or whether this interface could be grown. Other faces, endings or oxygen contents can give very different values."], "caution": "Some of these results are doubtful; see the notes after them.", "substrate": {"formula": "RhF3", "space_group": "R-3c", "lattice_lengths_A": [4.837, 4.837, 13.542], "face": "(01-12)", "cells_in_the_ending": 1, "outer_planes_before_relaxing": "F, F₂ at 1.2 Å, Rh₂ at 1.8 Å, F₂ at 2.4 Å (the cut goes through a plane of F₂, and leaves it partly filled, with F)", "on_the_relaxed_bare_face": "each element's outermost atom lies at a depth of 0.0 Å for F and 1.7 Å for Rh", "hse06_gap_eV": 3.2, "r2scan_rvv10_gap_without_spin_orbit_coupling_eV": 1.43, "spin_orbit_coupling_included": true, "bare_ionisation_energy_eV": 9.55, "bare_electron_affinity_eV": 6.35}, "film": {"formula": "Ti6O", "space_group": "P-31c", "lattice_lengths_A": [5.097, 5.097, 9.437], "face": "(10-10)", "cells_in_the_ending": 1, "outer_planes_before_relaxing": "Ti₄, Ti₄O at 1.5 Å, Ti₄O at 3.0 Å", "on_the_relaxed_bare_face": "each element's outermost atom lies at a depth of 0.0 Å for Ti and 1.2 Å for O", "note": "The lattice lengths are the unstrained crystal's, and the bare levels the strained film's.", "bare_work_function_eV": 3.36}, "fit": "1 cell of Ti₆O(10-10) on 2 of RhF₃(01-12), with [1-210] along [01-1-1], in 51.4 Å² and 154 atoms; the film is strained by +4.1% and +2.5% in the plane and −2.5% along its normal", "values": {"electron_barrier_eV": 0.51, "hole_barrier_eV": 2.69, "work_of_separation_J_per_m2": 7.22, "shortest_distance_across_A": 1.89, "interface_dipole_eV": -3.5}, "standard_errors": {"work_of_separation_J_per_m2": 1.45, "electron_barrier_eV": 0.76, "hole_barrier_eV": 0.76, "interface_dipole_eV": 0.78, "shortest_distance_across_A": 0.06}, "definitions": {"electron_barrier_eV": "The substrate's conduction edge less the Fermi level.", "hole_barrier_eV": "The Fermi level less the substrate's valence edge.", "work_of_separation_J_per_m2": "The energy to part the interface into two relaxed slabs, with the film still strained.", "shortest_distance_across_A": "The shortest distance between an atom of the substrate and one of the film.", "interface_dipole_eV": "How far joining raises the film's levels against the substrate's, from where a common vacuum level puts them.", "standard_errors": "Rough allowances for tied endings, a field in a slab, charge in r²SCAN's bands or a semimetal's gap on the k-mesh. They aren't statistical, and leave out the method's own error."}, "search": ["the learned potential PET-MAD, with D3's dispersion, relaxed 64 placings of 3 pairs of endings, and has a work of separation of 4.71 J/m² for this one", "RhF₃ ends, before relaxing and in one cell of its face, in F, F₂ at 1.2 Å, Rh₂ at 1.8 Å, F₂ at 2.4 Å (the cut goes through a plane of F₂, and leaves it partly filled, with F)", "Ti₆O ends, before relaxing and in one cell of its face, in Ti₄, Ti₄O at 1.5 Å, Ti₄O at 3.0 Å"], "other_endings": ["in the same DFT with Ti₆O ending in Ti₄O, Ti₄O at 1.5 Å, Ti₄ at 2.9 Å, which ranks 2.91 J/m² behind: electron barrier 2.03 eV, hole barrier 1.17 eV, dipole −5.05 eV and work of separation 4.32 J/m², with a bare work function of 3.32 eV for Ti₆O and Ti–F nearest across (its joined cell's furthest atom, of F, moved 2.05 Å; less sure, for a field in a slab, states deep in a bare slab's gap, a rearranged joined cell and the start of a reaction or of mixing)", "another pair of endings ties with the first, in this ranking or in the potential's alone, so its values could have come first"], "bonding": "shortest distance across 1.89 Å (Ti–F, the film's atom first); contacts within 1.17 times their covalent radii and 0.7 Å of both atoms' shortest: Ti–F 33.1 per nm² at 1.89–2.53 Å, Ti–Rh 13.6 per nm² at 2.24–2.63 Å", "structure": {"cell_A": [[0.0, 5.308, 0.0], [-9.674, 0.0, 0.0], [0.0, 0.0, 50.4]], "symbols": "F F F Rh Rh F F F F F F Rh Rh F F F F F F Rh Rh F F F F F F Rh Rh F F F F F F Rh Rh F F F F F F Rh Rh F F F F F F Rh Rh F F F F F F Rh Rh F F F F F F Rh Rh F F F F F F Rh Rh F F F F F F Rh Rh F F F F F F Rh Rh F F F F F F Rh Rh F F F F F F Rh Rh F F F Ti Ti O Ti Ti Ti Ti O Ti Ti Ti Ti Ti Ti Ti Ti O Ti Ti Ti Ti O Ti Ti Ti Ti Ti Ti Ti Ti O Ti Ti Ti Ti O Ti Ti Ti Ti Ti Ti", "substrate_atoms": 112, "positions_from_the_learned_potential_A": [[-0.87, 2.93, 6.71], [-3.35, 3.68, 7.75], [-4.12, 1.02, 7.74], [-4.93, 2.7, 8.4], [-2.52, 0.04, 8.41], [-1.7, 1.74, 9.03], [-0.88, 4.41, 9.01], [-3.28, 5.14, 10.21], [-4.04, 2.49, 10.21], [-0.79, 0.55, 11.38], [-1.62, 3.2, 11.38], [-2.42, 4.91, 11.99], [-4.83, 2.25, 11.99], [-4.05, 3.96, 12.61], [-3.21, 1.3, 12.61], [-0.84, 2.03, 13.77], [-1.58, 4.68, 13.77], [-3.21, 2.75, 14.94], [-4.05, 0.09, 14.94], [-4.84, 1.8, 15.55], [-2.42, 4.45, 15.55], [-1.63, 0.85, 16.17], [-0.79, 3.51, 16.17], [-3.25, 4.23, 17.33], [-4.0, 1.58, 17.33], [-0.79, 4.95, 18.5], [-1.63, 2.3, 18.5], [-2.42, 4.0, 19.12], [-4.84, 1.35, 19.12], [-4.05, 3.06, 19.73], [-3.21, 0.4, 19.73], [-0.84, 1.13, 20.9], [-1.58, 3.78, 20.9], [-3.21, 1.85, 22.06], [-4.05, 4.5, 22.06], [-4.84, 0.9, 22.68], [-2.42, 3.55, 22.68], [-1.63, 5.26, 23.29], [-0.79, 2.61, 23.29], [-3.25, 3.33, 24.46], [-4.0, 0.68, 24.46], [-0.79, 4.05, 25.62], [-1.63, 1.4, 25.62], [-2.41, 3.1, 26.25], [-4.84, 0.45, 26.24], [-4.02, 2.13, 26.89], [-3.24, 4.79, 26.88], [-0.83, 0.22, 27.95], [-1.65, 2.9, 28.01], [-2.99, 0.93, 29.32], [-4.04, 3.62, 29.36], [-4.61, 0.09, 29.97], [-2.48, 2.66, 30.06], [-1.66, 4.47, 30.54], [-0.72, 1.73, 30.52], [-5.72, 0.3, 32.57], [-5.71, 2.93, 6.71], [-8.19, 3.68, 7.75], [-8.96, 1.02, 7.74], [-0.1, 2.7, 8.4], [-7.36, 0.04, 8.41], [-6.53, 1.74, 9.03], [-5.72, 4.41, 9.01], [-8.11, 5.14, 10.21], [-8.87, 2.49, 10.21], [-5.63, 0.55, 11.38], [-6.46, 3.2, 11.38], [-7.25, 4.91, 11.99], [-9.67, 2.25, 11.99], [-8.88, 3.96, 12.61], [-8.05, 1.3, 12.61], [-5.67, 2.03, 13.77], [-6.42, 4.68, 13.77], [-8.05, 2.75, 14.94], [-8.88, 0.09, 14.94], [-9.67, 1.8, 15.55], [-7.26, 4.45, 15.55], [-6.46, 0.85, 16.17], [-5.63, 3.51, 16.17], [-8.09, 4.23, 17.33], [-8.84, 1.58, 17.33], [-5.63, 4.95, 18.5], [-6.46, 2.3, 18.5], [-7.26, 4.0, 19.12], [-9.67, 1.35, 19.12], [-8.88, 3.06, 19.73], [-8.05, 0.4, 19.73], [-5.67, 1.13, 20.9], [-6.42, 3.78, 20.9], [-8.05, 1.85, 22.06], [-8.88, 4.5, 22.06], [-9.67, 0.9, 22.68], [-7.26, 3.55, 22.68], [-6.46, 5.26, 23.29], [-5.63, 2.61, 23.29], [-8.09, 3.33, 24.46], [-8.84, 0.68, 24.46], [-5.63, 4.05, 25.62], [-6.46, 1.4, 25.62], [-7.26, 3.09, 26.28], [-0.01, 0.44, 26.23], [-8.89, 2.14, 26.86], [-8.08, 4.78, 26.85], [-5.58, 0.23, 27.99], [-6.62, 2.87, 28.11], [-7.98, 0.65, 29.06], [-8.97, 3.46, 29.34], [-9.55, 5.23, 29.87], [-7.49, 2.43, 30.28], [-6.34, 4.6, 30.45], [-5.45, 1.84, 30.53], [-0.92, 0.22, 32.6], [-4.6, 1.86, 43.63], [-6.83, 3.95, 43.63], [-5.72, 0.25, 43.69], [-2.05, 3.94, 43.66], [-9.37, 1.86, 43.66], [-4.4, 4.68, 42.36], [-7.03, 1.12, 42.35], [-0.88, 2.9, 42.38], [-2.13, 1.13, 42.29], [-9.31, 4.67, 42.29], [-2.13, 3.68, 40.88], [-9.3, 2.13, 40.88], [-4.46, 2.05, 40.89], [-6.96, 3.76, 40.89], [-4.48, 4.65, 39.46], [-6.95, 1.16, 39.46], [-5.71, 2.9, 39.46], [-2.17, 1.04, 39.47], [-9.26, 4.77, 39.47], [-4.43, 2.09, 38.04], [-7.0, 3.72, 38.03], [-0.88, 0.25, 38.04], [-2.11, 3.82, 38.04], [-9.33, 1.99, 38.04], [-2.15, 1.06, 36.6], [-9.29, 4.75, 36.55], [-4.44, 4.75, 36.59], [-7.0, 1.03, 36.61], [-4.5, 1.98, 35.22], [-6.93, 3.75, 35.22], [-5.71, 0.21, 35.12], [-2.17, 3.67, 35.24], [-9.31, 2.12, 35.13], [-4.37, 4.51, 33.7], [-7.03, 1.18, 33.83], [-0.98, 2.91, 33.66], [-2.23, 1.17, 33.81], [-9.18, 4.53, 33.72], [-2.16, 3.78, 32.33], [-8.83, 1.49, 31.7], [-4.24, 1.79, 32.07], [-7.05, 3.91, 32.08]], "relaxed_positions_A": [[-0.87, 2.93, 6.71], [-3.35, 3.68, 7.75], [-4.12, 1.02, 7.74], [-4.93, 2.7, 8.4], [-2.52, 0.04, 8.41], [-1.7, 1.74, 9.03], [-0.88, 4.41, 9.01], [-3.28, 5.14, 10.21], [-4.04, 2.49, 10.21], [-0.79, 0.55, 11.38], [-1.62, 3.2, 11.38], [-2.42, 4.91, 11.99], [-4.83, 2.25, 11.99], [-4.05, 3.96, 12.61], [-3.21, 1.3, 12.61], [-0.84, 2.03, 13.77], [-1.58, 4.68, 13.77], [-3.21, 2.75, 14.94], [-4.05, 0.09, 14.94], [-4.84, 1.8, 15.55], [-2.42, 4.45, 15.55], [-1.63, 0.85, 16.17], [-0.79, 3.51, 16.17], [-3.25, 4.23, 17.33], [-4.0, 1.58, 17.33], [-0.79, 4.95, 18.5], [-1.63, 2.3, 18.5], [-2.42, 4.0, 19.12], [-4.84, 1.35, 19.12], [-4.05, 3.06, 19.73], [-3.21, 0.4, 19.73], [-0.84, 1.13, 20.9], [-1.58, 3.78, 20.9], [-3.21, 1.85, 22.06], [-4.05, 4.5, 22.06], [-4.84, 0.9, 22.68], [-2.42, 3.55, 22.68], [-1.63, 5.26, 23.29], [-0.79, 2.61, 23.29], [-3.25, 3.33, 24.46], [-4.0, 0.68, 24.46], [-0.79, 4.05, 25.62], [-1.63, 1.4, 25.62], [-2.41, 3.1, 26.26], [-4.85, 0.46, 26.21], [-4.04, 2.14, 26.87], [-3.24, 4.8, 26.88], [-0.61, 0.26, 28.16], [-1.67, 2.89, 28.06], [-3.48, 0.49, 29.35], [-4.38, 3.18, 29.3], [-4.96, -0.47, 30.2], [-2.88, 2.21, 30.09], [-2.08, 3.97, 30.6], [-1.29, 1.22, 30.84], [-5.74, 0.13, 32.75], [-5.71, 2.93, 6.71], [-8.19, 3.68, 7.75], [-8.96, 1.02, 7.74], [-0.1, 2.7, 8.4], [-7.36, 0.04, 8.41], [-6.53, 1.74, 9.03], [-5.72, 4.41, 9.01], [-8.11, 5.14, 10.21], [-8.87, 2.49, 10.21], [-5.63, 0.55, 11.38], [-6.46, 3.2, 11.38], [-7.25, 4.91, 11.99], [-9.67, 2.25, 11.99], [-8.88, 3.96, 12.61], [-8.05, 1.3, 12.61], [-5.67, 2.03, 13.77], [-6.42, 4.68, 13.77], [-8.05, 2.75, 14.94], [-8.88, 0.09, 14.94], [-9.67, 1.8, 15.55], [-7.26, 4.45, 15.55], [-6.46, 0.85, 16.17], [-5.63, 3.51, 16.17], [-8.09, 4.23, 17.33], [-8.84, 1.58, 17.33], [-5.63, 4.95, 18.5], [-6.46, 2.3, 18.5], [-7.26, 4.0, 19.12], [-9.67, 1.35, 19.12], [-8.88, 3.06, 19.73], [-8.05, 0.4, 19.73], [-5.67, 1.13, 20.9], [-6.42, 3.78, 20.9], [-8.05, 1.85, 22.06], [-8.88, 4.5, 22.06], [-9.67, 0.9, 22.68], [-7.26, 3.55, 22.68], [-6.46, 5.26, 23.29], [-5.63, 2.61, 23.29], [-8.09, 3.33, 24.46], [-8.84, 0.68, 24.46], [-5.63, 4.05, 25.62], [-6.46, 1.4, 25.62], [-7.25, 3.1, 26.22], [-0.01, 0.47, 26.27], [-8.86, 2.16, 26.91], [-8.06, 4.8, 26.99], [-5.88, 0.37, 27.91], [-6.64, 3.03, 28.15], [-7.67, 1.1, 29.71], [-9.08, 2.76, 30.87], [-9.48, 4.3, 29.56], [-7.46, 2.94, 33.04], [-6.7, 3.88, 30.8], [-5.54, 1.39, 30.79], [-0.99, -0.33, 32.61], [-4.67, 1.44, 43.74], [-6.9, 3.53, 43.74], [-5.78, -0.17, 43.79], [-2.12, 3.52, 43.77], [-9.44, 1.44, 43.77], [-4.47, 4.26, 42.46], [-7.1, 0.7, 42.46], [-0.95, 2.48, 42.49], [-2.2, 0.71, 42.4], [-9.38, 4.25, 42.4], [-2.2, 3.26, 40.99], [-9.37, 1.7, 40.99], [-4.53, 1.63, 41.0], [-7.03, 3.34, 41.0], [-4.55, 4.23, 39.57], [-7.02, 0.74, 39.56], [-5.78, 2.48, 39.57], [-2.24, 0.62, 39.57], [-9.33, 4.35, 39.58], [-4.5, 1.67, 38.14], [-7.07, 3.29, 38.14], [-0.95, -0.17, 38.14], [-2.17, 3.4, 38.14], [-9.4, 1.57, 38.14], [-2.23, 0.61, 36.7], [-9.35, 4.39, 36.62], [-4.5, 4.31, 36.73], [-7.07, 0.61, 36.74], [-4.56, 1.53, 35.36], [-6.95, 3.26, 35.37], [-5.78, -0.21, 35.28], [-2.3, 3.22, 35.35], [-9.37, 1.74, 35.28], [-4.52, 4.19, 33.8], [-7.23, 0.62, 33.97], [-1.11, 2.5, 33.81], [-2.3, 0.75, 33.87], [-9.34, 4.09, 33.81], [-2.3, 3.32, 32.41], [-9.14, 0.76, 30.91], [-4.38, 1.63, 32.31], [-7.09, 4.64, 29.04]], "largest_force_eV_per_A": 0.066}, "notes_on_the_results": {"warnings": ["The slab of RhF₃ carries a field, by which its levels are put 0.54 eV lower at the interface than in its middle. The values are less sure for that.", "Alone, the slab of RhF₃ has states deep in its gap, as a face that isn't fully reconstructed does. Its bare levels, the dipole and the work may therefore be far from a real surface's, and so may the line-up where the crystals hardly bond.", "The joined cell has rearranged, moving an atom of Rh in RhF₃ by 3.3 Å and an atom of Ti in Ti₆O by 3.6 Å, and another search could end elsewhere.", "The crystals have begun to react or mix, and the values include that. These atoms have lost at least half of their shortest bonds to their own crystal, and are bonded to the other: 8 F of RhF₃ (from Rh to Ti), 2 Rh of RhF₃ (from F to Ti), 1 Ti of Ti₆O (from O to F) and 1 Ti of Ti₆O (from Ti to F)."]}, "run_times": ["structure search with the learned potential PET-MAD and D3 (154 atoms): 620 s on 16 vCPUs (AMD EPYC).", "r²SCAN+rVV10 potentials and edges of a bulk crystal in our DFT code (8 atoms): 4 s on 16 vCPUs (AMD EPYC).", "HSE06 band edges of a bulk crystal in our DFT code (8 atoms): 6 s on 16 vCPUs (AMD EPYC).", "r²SCAN+rVV10 relaxation of a slab in our DFT code, 6 runs (42 to 154 atoms): 44 to 1,650 s each on 16 vCPUs (AMD EPYC, Intel Xeon).", "r²SCAN+rVV10 single point of a slab in our DFT code, 2 runs (154 atoms): 322 to 373 s each on 60 vCPUs (AMD EPYC, Intel Xeon).", "r²SCAN+rVV10 single point of a slab in our DFT code, 3 runs (42 to 112 atoms): 50 to 87 s each on 16 vCPUs (AMD EPYC)."]}